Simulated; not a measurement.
{"material": "amorphous La₅₂Al₃₆Si₁₂ oxide", "family": "silicate, aluminate and oxynitride glasses", "design": {"Al": 36, "Mg": 0, "Sr": 0, "La": 52, "Y": 0, "Sc": 0, "Ta": 0, "Ti": 0, "nitrogen": 0}, "nominal_atomic_percent": {"La": 20.31, "Al": 14.06, "Si": 4.69, "O": 60.94}, "method": "One small cell of this glass, which a learned potential quenched from the melt. r²SCAN in the DFT code relaxed the atoms without spin, in a cell whose volume the potential had set, and HSE06 was run on the result. A gap lies between a cell's highest filled and lowest empty levels at Γ, so tail and defect states count. The formation energy is from the elements' crystals and O₂ and N₂ molecules, with no correction. The quench is many orders of magnitude faster than any real melt's, and the glass has no hydrogen or pores, so a deposited film may be denser or lighter. This composition may crystallise or unmix when it is really melted.", "check_against_measurements": "None of these values has been checked against measurements.", "atoms_in_the_cell": {"Al": 12, "La": 16, "O": 50, "Si": 4}, "shows_crystalline_order": false, "formation_energy_ev_per_atom": -3.414, "r2scan_gap_ev": 4.315, "hse06_gap_ev": 5.444, "relaxation": {"converged": true, "steps": 7, "energy_change_ev": -0.098, "largest_force_left_ev_per_angstrom": 0.041}, "structure_from_the_learned_potential": {"cubic_cell_side_angstrom": 10.643, "positions_angstrom": {"Al": [[5.378, 9.962, 7.952], [6.063, 1.235, 2.551], [9.518, 1.022, 2.299], [8.961, 6.553, 9.846], [10.161, 3.767, 0.609], [1.117, 9.175, 6.076], [2.414, 10.219, 8.617], [4.257, 9.988, 0.433], [4.145, 4.168, 7.592], [1.569, 1.816, 0.215], [0.462, 5.972, 6.294], [6.889, 6.409, 3.775]], "La": [[4.385, 7.023, 6.08], [10.047, 8.221, 3.753], [7.301, 9.134, 1.483], [10.617, 9.461, 10.482], [8.036, 3.889, 8.011], [2.105, 0.7, 3.271], [7.263, 4.436, 1.333], [5.639, 6.677, 9.729], [5.042, 2.27, 9.818], [8.11, 7.769, 6.846], [8.783, 0.742, 5.667], [0.877, 2.601, 7.836], [3.837, 4.231, 1.924], [9.817, 3.905, 4.041], [3.546, 7.779, 2.56], [1.738, 6.489, 9.002]], "O": [[3.803, 4.457, 5.913], [0.301, 5.092, 7.816], [9.965, 9.345, 5.926], [9.639, 9.761, 2.02], [9.185, 3.055, 6.093], [4.752, 8.705, 4.396], [9.178, 1.27, 8.163], [5.273, 4.511, 0.009], [5.766, 3.628, 7.899], [4.126, 10.388, 9.254], [7.769, 7.887, 3.375], [0.555, 1.074, 1.433], [3.894, 5.853, 8.169], [6.469, 6.492, 5.493], [8.453, 10.46, 10.328], [9.218, 2.811, 1.747], [1.59, 9.379, 4.384], [1.523, 7.418, 6.511], [9.565, 7.923, 8.847], [0.388, 4.764, 1.84], [5.714, 8.249, 7.867], [7.495, 2.345, 9.886], [6.657, 0.393, 8.433], [4.594, 10.363, 6.449], [7.693, 6.106, 8.496], [7.742, 0.751, 2.791], [3.065, 3.014, 8.321], [2.657, 3.1, 3.833], [3.079, 5.748, 3.862], [5.758, 2.905, 2.239], [3.136, 2.251, 0.809], [4.987, 8.4, 0.591], [7.715, 7.081, 0.363], [2.91, 9.913, 1.543], [1.975, 8.69, 9.324], [5.547, 0.391, 1.036], [6.953, 9.915, 5.518], [2.486, 6.033, 0.731], [0.677, 3.154, 10.136], [1.11, 7.304, 2.507], [5.564, 6.117, 2.6], [1.456, 0.724, 9.509], [7.996, 5.069, 3.417], [9.67, 6.413, 5.447], [0.01, 6.826, 0.2], [5.122, 0.602, 3.92], [1.192, 4.622, 5.373], [9.07, 4.756, 10.285], [10.255, 1.36, 3.932], [1.752, 10.47, 7.04]], "Si": [[0.977, 6.202, 1.365], [2.693, 4.436, 4.743], [7.996, 0.917, 9.245], [5.391, 10.083, 5.043]]}}, "structure_relaxed_by_dft": {"cubic_cell_side_angstrom": 10.643, "positions_angstrom": {"Al": [[5.395, 9.975, 7.932], [6.069, 1.228, 2.554], [9.518, 1.019, 2.291], [8.962, 6.571, 9.828], [10.156, 3.783, 0.591], [1.103, 9.174, 6.088], [2.437, 10.227, 8.612], [4.27, 9.975, 0.428], [4.133, 4.153, 7.603], [1.579, 1.807, 0.23], [0.433, 5.972, 6.314], [6.889, 6.395, 3.77]], "La": [[4.38, 6.98, 6.06], [10.034, 8.209, 3.749], [7.302, 9.125, 1.496], [10.618, 9.473, 10.463], [8.029, 3.902, 7.972], [2.113, 0.702, 3.279], [7.266, 4.436, 1.332], [5.633, 6.679, 9.713], [5.05, 2.28, 9.847], [8.097, 7.801, 6.831], [8.741, 0.749, 5.63], [0.866, 2.582, 7.839], [3.858, 4.236, 1.951], [9.843, 3.899, 4.028], [3.535, 7.786, 2.563], [1.713, 6.503, 9.005]], "O": [[3.777, 4.417, 5.928], [0.293, 5.056, 7.818], [9.952, 9.342, 5.926], [9.632, 9.751, 2.021], [9.154, 3.047, 6.049], [4.752, 8.698, 4.393], [9.175, 1.341, 8.154], [5.258, 4.523, 0.006], [5.751, 3.604, 7.911], [4.141, 10.411, 9.247], [7.767, 7.886, 3.392], [0.566, 1.057, 1.439], [3.89, 5.846, 8.161], [6.465, 6.476, 5.493], [8.486, 10.514, 10.328], [9.226, 2.81, 1.731], [1.608, 9.396, 4.4], [1.492, 7.419, 6.545], [9.635, 7.907, 8.826], [0.395, 4.767, 1.814], [5.723, 8.259, 7.858], [7.481, 2.37, 9.873], [6.694, 0.382, 8.418], [4.561, 10.364, 6.447], [7.698, 6.13, 8.48], [7.75, 0.772, 2.834], [3.053, 3.001, 8.339], [2.613, 3.108, 3.834], [3.123, 5.743, 3.906], [5.755, 2.882, 2.193], [3.142, 2.241, 0.823], [4.983, 8.384, 0.59], [7.71, 7.1, 0.335], [2.929, 9.899, 1.546], [2.012, 8.7, 9.32], [5.571, 0.361, 1.042], [6.919, 9.908, 5.533], [2.502, 6.048, 0.746], [0.671, 3.13, 10.141], [1.128, 7.247, 2.574], [5.582, 6.094, 2.578], [1.47, 0.718, 9.518], [8.019, 5.07, 3.403], [9.639, 6.402, 5.473], [0.035, 6.855, 0.22], [5.111, 0.594, 3.918], [1.179, 4.646, 5.371], [9.077, 4.781, 10.273], [10.257, 1.357, 3.93], [1.724, 10.481, 7.056]], "Si": [[0.993, 6.209, 1.372], [2.672, 4.434, 4.754], [8.009, 0.951, 9.236], [5.365, 10.08, 5.048]]}}, "run_times": ["a learned potential's quench at 7 K/ps in LAMMPS, 4 melts to a run, 4 runs (399 to 402 atoms): 2,612 to 2,754 s each on 4 vCPUs (AMD EPYC).", "a learned potential's quench of 6 small cells in LAMMPS (82 atoms): 202 s on 4 vCPUs (AMD EPYC).", "r²SCAN relaxation, 6 runs (79 to 82 atoms): 48 to 109 s each on 16 vCPUs (AMD EPYC).", "r²SCAN single point, 6 runs (79 to 82 atoms): 6 to 25 s each on 16 vCPUs (AMD EPYC, Intel Xeon).", "HSE06 single point, 6 runs (79 to 82 atoms): 15 to 28 s each on 16 vCPUs (AMD EPYC)."]}